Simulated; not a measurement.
{"series": "The wires of TaN (WC type) along [2-1-10]", "what_changes": "the diameter, and with it the cross-section's shape and any surplus element", "about": "These values are gathered from the members' own records, and the series may have further members that aren't given here. A pair of members is compared in the methods that have both. The methods disagree on it if two put it in opposite orders, each by more than any stated margin, and it's otherwise too close to tell if one is within that margin. Signs are counted likewise. A percentage is null where the mean size is within the margin. Agreement between methods doesn't show that they're right.", "quantities": [{"quantity": "the ballistic conductance per area along [2-1-10], in 1/(fΩ m²)", "methods_and_checks": ["Plane-wave DFT in VASP, for perfect, free-standing cuts through the crystal, relaxed in r²SCAN in their shortest repeat, and scaled to each other method's lattice. Sizes are nominal. The ballistic conductance counts the open channels at 300 K, and isn't a resistivity. It hasn't been checked against measurements."], "members": [{"member": "0.43 nm, of Ta2N2", "note": "It has moments in r²SCAN, unlike the bulk in these runs. r²SCAN tends to overestimate a metal's moments, so they may be too large or spurious.", "r²SCAN": 0.791, "PBEsol": 0.888, "RPBE": 0.82}, {"member": "0.61 nm, of Ta4N4", "note": "It has moments in r²SCAN, unlike the bulk in these runs. r²SCAN tends to overestimate a metal's moments, so they may be too large or spurious.", "r²SCAN": 0.791, "PBEsol": 0.831, "RPBE": 0.777}, {"member": "0.75 nm, of Ta6N6", "note": "It has moments in r²SCAN, unlike the bulk in these runs. r²SCAN tends to overestimate a metal's moments, so they may be too large or spurious. The methods differ by over half on the largest moment, which is part of their spread.", "r²SCAN": 0.584, "PBEsol": 0.887, "RPBE": 0.709}, {"member": "0.92 nm, of Ta9N9", "note": "It has moments in r²SCAN, unlike the bulk in these runs. r²SCAN tends to overestimate a metal's moments, so they may be too large or spurious. The methods differ by over half on the largest moment, which is part of their spread. In PBEsol and RPBE two starts ended in different states of the spins. ", "r²SCAN": 0.47, "PBEsol": 0.502, "RPBE": 0.477}, {"member": "1.14 nm, of Ta14N14", "note": "It has moments in r²SCAN, unlike the bulk in these runs. r²SCAN tends to overestimate a metal's moments, so they may be too large or spurious.", "r²SCAN": 0.376, "PBEsol": 0.451, "RPBE": 0.429}, {"member": "1.56 nm, of Ta26N26", "note": "It has moments in r²SCAN, unlike the bulk in these runs. r²SCAN tends to overestimate a metal's moments, so they may be too large or spurious. In r²SCAN two starts ended in different states of the spins. ", "r²SCAN": 0.396, "PBEsol": 0.498, "RPBE": 0.47}, {"member": "1.88 nm, of Ta38N38", "note": "An atom moved by 1.5 Å from the ideal cut, so this has partly rebuilt itself, and may no longer have the named faces or the crystal's packing. It has moments in r²SCAN, unlike the bulk in these runs. r²SCAN tends to overestimate a metal's moments, so they may be too large or spurious. In RPBE two starts ended in different states of the spins. ", "r²SCAN": 0.302, "PBEsol": 0.377, "RPBE": 0.36}], "agreement": {"margin": 0.001, "all methods": {"on_each_member's_sign": {"agree": 7, "disagree": 0}, "on_each_pair's_order": {"agree": 18, "disagree": 1, "too_close_to_tell": 2}}, "PBEsol against r²SCAN": {"on_each_member's_sign": {"agree": 7, "disagree": 0}, "on_each_pair's_order": {"agree": 18, "disagree": 1, "too_close_to_tell": 2}, "mean_difference": 0.103, "mean_absolute_difference_as_percent_of_the_mean_size": 19.5, "mean_absolute_difference_in_changes_between_members_as_percent_of_their_mean_size": 38.6}, "RPBE against r²SCAN": {"on_each_member's_sign": {"agree": 7, "disagree": 0}, "on_each_pair's_order": {"agree": 20, "disagree": 0, "too_close_to_tell": 1}, "mean_difference": 0.0474, "mean_absolute_difference_as_percent_of_the_mean_size": 9.7, "mean_absolute_difference_in_changes_between_members_as_percent_of_their_mean_size": 23.3}}}, {"quantity": "the excess energy over the bulk and any surplus element, for the nominal surface, in J/m²", "methods_and_checks": ["Plane-wave DFT in VASP, for perfect, free-standing cuts through the crystal, relaxed in r²SCAN in their shortest repeat, and scaled to each other method's lattice. Sizes are nominal. The ballistic conductance counts the open channels at 300 K, and isn't a resistivity. It hasn't been checked against measurements."], "members": [{"member": "0.43 nm, of Ta2N2", "note": "It has moments in r²SCAN, unlike the bulk in these runs. r²SCAN tends to overestimate a metal's moments, so they may be too large or spurious.", "r²SCAN": 3.38, "PBEsol": 3.57, "RPBE": 2.8}, {"member": "0.61 nm, of Ta4N4", "note": "It has moments in r²SCAN, unlike the bulk in these runs. r²SCAN tends to overestimate a metal's moments, so they may be too large or spurious.", "r²SCAN": 3.17, "PBEsol": 3.34, "RPBE": 2.64}, {"member": "0.75 nm, of Ta6N6", "note": "It has moments in r²SCAN, unlike the bulk in these runs. r²SCAN tends to overestimate a metal's moments, so they may be too large or spurious. The methods differ by over half on the largest moment, which is part of their spread.", "r²SCAN": 3.44, "PBEsol": 3.59, "RPBE": 2.86}, {"member": "0.92 nm, of Ta9N9", "note": "It has moments in r²SCAN, unlike the bulk in these runs. r²SCAN tends to overestimate a metal's moments, so they may be too large or spurious. The methods differ by over half on the largest moment, which is part of their spread. In PBEsol and RPBE two starts ended in different states of the spins. ", "r²SCAN": 3.37, "PBEsol": 3.51, "RPBE": 2.8}, {"member": "1.14 nm, of Ta14N14", "note": "It has moments in r²SCAN, unlike the bulk in these runs. r²SCAN tends to overestimate a metal's moments, so they may be too large or spurious.", "r²SCAN": 3.4, "PBEsol": 3.56, "RPBE": 2.84}, {"member": "1.56 nm, of Ta26N26", "note": "It has moments in r²SCAN, unlike the bulk in these runs. r²SCAN tends to overestimate a metal's moments, so they may be too large or spurious. In r²SCAN two starts ended in different states of the spins. ", "r²SCAN": 3.39, "PBEsol": 3.52, "RPBE": 2.83}, {"member": "1.88 nm, of Ta38N38", "note": "An atom moved by 1.5 Å from the ideal cut, so this has partly rebuilt itself, and may no longer have the named faces or the crystal's packing. It has moments in r²SCAN, unlike the bulk in these runs. r²SCAN tends to overestimate a metal's moments, so they may be too large or spurious. In RPBE two starts ended in different states of the spins. ", "r²SCAN": 3.39, "PBEsol": 3.54, "RPBE": 2.84}], "agreement": {"margin": 0.03, "all methods": {"on_each_member's_sign": {"agree": 7, "disagree": 0}, "on_each_pair's_order": {"agree": 7, "disagree": 0, "too_close_to_tell": 14}}, "PBEsol against r²SCAN": {"on_each_member's_sign": {"agree": 7, "disagree": 0}, "on_each_pair's_order": {"agree": 9, "disagree": 0, "too_close_to_tell": 12}, "mean_difference": 0.156, "mean_absolute_difference_as_percent_of_the_mean_size": 4.6, "mean_absolute_difference_in_changes_between_members_as_percent_of_their_mean_size": 28.4}, "RPBE against r²SCAN": {"on_each_member's_sign": {"agree": 7, "disagree": 0}, "on_each_pair's_order": {"agree": 8, "disagree": 0, "too_close_to_tell": 13}, "mean_difference": -0.561, "mean_absolute_difference_as_percent_of_the_mean_size": 16.7, "mean_absolute_difference_in_changes_between_members_as_percent_of_their_mean_size": 25.0}}}]}